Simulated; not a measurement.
{"series": "Substitutional Zn at the 1/2⟨111⟩ screw dislocation in bcc elements", "what_changes": "the host", "about": "These values are gathered from the members' own records, and the series may have further members that aren't given here. A pair of members is compared in the methods that have both. The methods disagree on it if two put it in opposite orders, each by more than any stated margin, and it's otherwise too close to tell if one is within that margin. Signs are counted likewise. A percentage is null where the mean size is within the margin. Agreement between methods doesn't show that they're right.", "quantities": [{"quantity": "the binding energy at the best place found, in eV (positive for attraction)", "methods_and_checks": ["Plane-wave PAW DFT, on periodic arrays of dislocations 1 to 4 nm apart. PBEsol relaxed the structures, or RPBE those of Fe, Co and Ni, and the other methods are single points. This kind of calculation narrowly missed its check against measurements. r²SCAN gave 9 of 13 bindings within a factor of 1.5 (median error 18%), while H in Al, N in Fe, O in Ta and Ag in Al were 36 to 70% too weak. Differences between like cases had 13 of 16 signs right, but a median error of 53%, where 50% was allowed. That covers only the hosts Al, Fe, Ni, Cu, Ag, Ta and W."], "members": [{"member": "Nb", "PBEsol": 0.1, "r²SCAN": 0.12, "RPBE": 0.12}, {"member": "Mo", "PBEsol": 0.57, "r²SCAN": 0.63, "RPBE": 0.58}, {"member": "Ta", "PBEsol": 0.28, "r²SCAN": 0.3, "RPBE": 0.28}, {"member": "W", "PBEsol": 0.73, "r²SCAN": 0.77, "RPBE": 0.69}], "agreement": {"margin": 0.03, "all methods": {"on_each_member's_sign": {"agree": 4, "disagree": 0}, "on_each_pair's_order": {"agree": 6, "disagree": 0}}, "r²SCAN against PBEsol": {"on_each_member's_sign": {"agree": 4, "disagree": 0}, "on_each_pair's_order": {"agree": 6, "disagree": 0}, "mean_difference": 0.035, "mean_absolute_difference_as_percent_of_the_mean_size": 8.3, "mean_absolute_difference_in_changes_between_members_as_percent_of_their_mean_size": 6.4}, "RPBE against PBEsol": {"on_each_member's_sign": {"agree": 4, "disagree": 0}, "on_each_pair's_order": {"agree": 6, "disagree": 0}, "mean_difference": -0.0025, "mean_absolute_difference_as_percent_of_the_mean_size": 4.2, "mean_absolute_difference_in_changes_between_members_as_percent_of_their_mean_size": 8.7}}}]}